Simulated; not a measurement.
{"series": "On CuCl(110), one Cu atom takes one N₂H₄ after another", "what_changes": "their number", "about": "These values are gathered from the members' own records, and the series may have further members that aren't given here. A pair of members is compared in the methods that have both. The methods disagree on it if two put it in opposite orders, each by more than any stated margin, and it's otherwise too close to tell if one is within that margin. Signs are counted likewise. A percentage is null where the mean size is within the margin. Agreement between methods doesn't show that they're right.", "quantities": [{"quantity": "the energy to take up the last ligand, in eV"}, {"quantity": "the energy for the atom to leave with its ligands, in eV"}, {"quantity": "the energy of the whole removal from this site, in eV"}, {"quantity": "the energy of the whole removal from the bulk crystal, in eV", "methods_and_checks": ["A model of a step in thermal atomic layer etching. Materials and reagents are varied systematically, so this pair needn't be a known or workable etch. Each value is the energy of its equation's right side less the left, so a large positive one is a very unfavourable step. What isn't in square brackets is a gas. Each gas is the one written molecule, though some would condense or form dimers, as those of Al and Ga do strongly. Plane-wave PAW DFT, with no zero-point terms. Learned potentials proposed the structures, r²SCAN+rVV10 converged them, and any other method is a single point on those. RPBE has no dispersion term, so can put a state that dispersion binds, as it does a large adsorbed molecule, far too high. This sort of step hasn't been checked against measurements on surfaces. With two or more ligands on the atom, one search alone can miss a far lower form. "], "agreement": {"margin": 0.03, "all methods but RPBE": {"on_each_pair's_order": {"agree": 1, "disagree": 0}}, "all methods": {"on_each_pair's_order": {"agree": 1, "disagree": 0}}, "HSE06-D3(BJ) against r²SCAN+rVV10": {"on_each_pair's_order": {"agree": 1, "disagree": 0}, "mean_difference": 0.25, "mean_absolute_difference_as_percent_of_the_mean_size": 75.8}, "rev-vdW-DF2 against r²SCAN+rVV10": {"on_each_pair's_order": {"agree": 1, "disagree": 0}, "mean_difference": -0.185, "mean_absolute_difference_as_percent_of_the_mean_size": 56.1}, "ωB97M-V against r²SCAN+rVV10": {"on_each_pair's_order": {"agree": 1, "disagree": 0}, "mean_difference": 0.045, "mean_absolute_difference_as_percent_of_the_mean_size": 13.6}, "RPBE against r²SCAN+rVV10": {"on_each_pair's_order": {"agree": 1, "disagree": 0}, "mean_difference": -0.605, "mean_absolute_difference_as_percent_of_the_mean_size": 183.3}}}]}